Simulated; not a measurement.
{"material": "amorphous Ge₂₂Si₁₁Te₆₇", "family": "chalcogenide glasses", "design": {"Ge": 22, "As": 0, "Sb": 0, "Si": 11, "Ga": 0, "chalcogens": {"Te": 100}}, "nominal_atomic_percent": {"Ge": 22, "Si": 11, "Te": 67.0}, "method": "One small cell of this glass, which a learned potential quenched from the melt. r²SCAN-D3 in the DFT code relaxed the atoms without spin, in a cell whose volume the potential had set, and HSE06 was run on the result. A gap lies between a cell's highest filled and lowest empty levels at Γ. The gap without tail states leaves about four orbitals per hundred atoms out of each band. The formation energy is from the elements' crystals, with no correction. The quench is many orders of magnitude faster than any real melt's, and the glass has no hydrogen or pores, so a deposited film may be denser or lighter. This composition may crystallise or unmix when it is really melted. In tests r²SCAN-D3 lowered the potential's resting cells by 20 to 75 meV/atom, so the potential's structures are approximate.", "check_against_measurements": "None of these values has been checked against measurements.", "atoms_in_the_cell": {"Ge": 18, "Si": 9, "Te": 55}, "shows_crystalline_order": false, "formation_energy_ev_per_atom": 0.039, "r2scan_gap_ev": 0.289, "r2scan_gap_without_tail_states_ev": 0.889, "hse06_gap_ev": 0.418, "hse06_gap_without_tail_states_ev": 1.201, "relaxation": {"converged": true, "steps": 14, "energy_change_ev": -2.022, "largest_force_left_ev_per_angstrom": 0.043}, "structure_from_the_learned_potential": {"cubic_cell_side_angstrom": 14.203, "positions_angstrom": {"Ge": [[3.379, 12.119, 2.73], [10.917, 13.418, 12.285], [5.736, 6.637, 1.583], [6.264, 13.844, 4.456], [11.827, 10.557, 8.648], [10.031, 14.078, 4.154], [8.404, 2.867, 6.084], [12.765, 2.025, 10.627], [10.681, 0.23, 8.004], [9.53, 3.638, 8.265], [10.367, 2.684, 11.381], [14.175, 13.924, 3.455], [9.229, 9.79, 12.808], [2.416, 5.886, 1.58], [3.83, 11.555, 6.444], [7.026, 6.464, 13.625], [1.435, 7.945, 8.202], [12.954, 5.315, 13.581]], "Si": [[3.026, 13.418, 13.294], [3.525, 12.767, 9.582], [12.673, 7.982, 11.237], [1.288, 2.649, 12.677], [1.489, 5.441, 5.535], [12.203, 11.114, 4.934], [11.641, 11.523, 1.234], [4.242, 5.672, 8.127], [7.597, 6.664, 5.353]], "Te": [[14.137, 2.407, 3.608], [3.334, 1.676, 13.772], [5.555, 11.15, 1.615], [1.917, 2.941, 5.57], [10.512, 8.629, 10.1], [0.183, 9.485, 10.21], [6.737, 8.28, 7.135], [8.786, 12.078, 11.465], [1.602, 12.239, 0.812], [5.356, 12.462, 13.151], [1.192, 2.539, 10.184], [6.401, 4.435, 12.036], [11.146, 6.864, 3.757], [6.187, 11.35, 5.316], [12.025, 2.775, 7.877], [3.634, 8.128, 1.101], [9.735, 2.132, 13.865], [3.92, 3.227, 7.952], [6.761, 8.736, 12.427], [5.51, 13.909, 10.572], [12.963, 8.076, 13.737], [3.009, 13.886, 7.367], [7.093, 0.689, 6.691], [4.449, 4.413, 2.222], [14.031, 5.869, 7.383], [10.01, 4.89, 2.202], [9.649, 11.001, 4.802], [9.972, 6.265, 6.198], [11.77, 13.971, 1.972], [10.48, 2.565, 4.529], [6.553, 4.395, 5.074], [13.013, 13.305, 5.87], [9.351, 10.562, 1.314], [6.619, 6.167, 8.939], [1.525, 5.147, 13.343], [2.896, 6.606, 10.004], [6.99, 2.51, 13.926], [9.807, 5.131, 10.601], [8.732, 1.4, 9.754], [2.246, 10.635, 4.602], [9.597, 6.412, 14.093], [9.451, 11.619, 7.598], [3.888, 0.335, 3.605], [0.524, 6.289, 3.349], [1.632, 12.859, 11.251], [7.257, 8.034, 3.264], [3.976, 10.395, 8.796], [12.402, 13.608, 9.948], [7.882, 0.18, 2.537], [13.302, 1.755, 13.448], [13.007, 5.506, 10.816], [13.239, 10.287, 2.759], [12.733, 9.222, 6.474], [12.557, 11.436, 13.095], [3.591, 6.847, 5.934]]}}, "structure_relaxed_by_dft": {"cubic_cell_side_angstrom": 14.203, "positions_angstrom": {"Ge": [[3.379, 12.055, 2.731], [11.101, 13.426, 12.024], [5.651, 6.896, 1.593], [6.261, 13.839, 4.378], [11.838, 10.364, 8.968], [9.962, 14.065, 4.248], [8.615, 3.058, 5.915], [12.811, 1.968, 10.291], [10.743, 14.014, 7.703], [9.771, 3.298, 8.184], [10.467, 2.312, 11.314], [14.058, 13.817, 3.337], [9.098, 9.954, 12.523], [2.449, 6.016, 1.611], [3.66, 11.688, 6.471], [7.14, 6.702, 13.784], [1.396, 8.0, 8.188], [13.005, 4.996, 13.748]], "Si": [[3.12, 13.46, 13.325], [3.484, 12.848, 9.58], [12.765, 7.86, 11.581], [1.543, 2.715, 12.548], [1.223, 5.258, 5.591], [12.135, 11.065, 5.049], [11.627, 11.624, 1.124], [4.076, 5.449, 8.524], [7.446, 6.701, 5.326]], "Te": [[13.986, 2.349, 3.156], [3.478, 1.74, 13.794], [5.395, 10.947, 1.582], [1.295, 2.721, 5.408], [10.456, 8.44, 10.653], [0.237, 9.28, 10.427], [6.409, 8.192, 7.106], [8.915, 12.076, 11.004], [1.618, 12.329, 0.839], [5.472, 12.548, 13.098], [1.555, 2.608, 9.969], [6.336, 4.736, 12.202], [11.056, 7.156, 3.846], [6.099, 11.531, 5.585], [12.222, 2.687, 7.558], [3.528, 8.397, 1.031], [9.757, 2.456, 13.84], [4.236, 3.018, 9.179], [6.693, 8.91, 12.43], [5.519, 13.891, 10.536], [13.011, 7.837, 14.059], [3.006, 14.031, 7.389], [7.409, 0.744, 6.459], [4.54, 4.622, 2.236], [13.844, 5.9, 7.394], [10.299, 5.125, 2.096], [9.624, 11.05, 4.906], [9.836, 6.485, 6.182], [11.658, 14.026, 1.973], [10.689, 2.792, 4.352], [6.507, 4.35, 5.224], [12.998, 13.285, 5.893], [9.202, 11.004, 0.846], [6.493, 6.209, 8.994], [1.529, 5.182, 13.324], [2.635, 6.64, 10.139], [7.004, 2.443, 13.586], [10.007, 4.839, 10.459], [8.659, 1.364, 9.653], [2.188, 10.648, 4.616], [9.726, 6.903, 14.151], [9.44, 11.453, 7.842], [3.877, 0.294, 3.546], [0.496, 6.265, 3.38], [1.671, 12.913, 11.34], [7.243, 8.142, 3.284], [3.673, 10.434, 8.754], [12.58, 13.546, 9.737], [7.924, 13.929, 2.4], [13.55, 1.742, 13.248], [12.955, 5.349, 10.939], [13.065, 10.307, 2.772], [12.83, 9.263, 6.63], [12.728, 11.502, 13.085], [3.504, 6.246, 6.115]]}}, "run_times": ["a learned potential's quench at 0.5 K/ps in LAMMPS, 4 melts to a run, 4 runs (400 atoms): 5,849 to 6,241 s each on 4 vCPUs (AMD EPYC).", "a learned potential's quench of 6 small cells in LAMMPS (81 atoms): 240 s on 4 vCPUs (AMD EPYC).", "r²SCAN-D3 relaxation, 6 runs (81 to 82 atoms): 158 to 759 s each on 16 vCPUs (AMD EPYC, Intel Xeon).", "r²SCAN-D3 single point, 6 runs (81 to 82 atoms): 9 to 37 s each on 16 vCPUs (AMD EPYC, Intel Xeon).", "HSE06 single point, 6 runs (81 to 82 atoms): 27 to 60 s each on 16 vCPUs (AMD EPYC, Intel Xeon)."]}